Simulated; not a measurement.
{"property": "wetting of a surface by a metal: the energies of its first pseudomorphic layers", "metal": "Ir", "substrate": "Nb(110)", "series": ["Whole layers on Nb(110), by the metal", "Whole layers of Ir, by the substrate"], "slab": "The slab was cut from the bulk crystal, and its lowest 2 atoms are held. Its cell has 8 atoms.", "method": "Plane-wave PAW DFT, with a dipole correction, a 17×15 k-mesh and 0.15 eV of Gaussian smearing, from which the energies are extrapolated to none. r²SCAN+rVV10 (cutoff 570 eV) chose the structures. PBEsol (420 eV), rev-vdW-DF2 (420 eV) and RPBE (420 eV) relaxed those again wherever they give a value, with no wider search. Each of these has its own lattice constant. In the DFT code each final energy had a search for lower electronic states with collinear spins, which doesn't try every magnetic order. There is no spin–orbit, zero-point or thermal term, and no vibrations were calculated. The free atom is in each method's lowest state, which needn't be the real atom's.", "search": "Each layer has one atom in the face's smallest cell. It was relaxed from each deep hollow of the best stack so far. Each method then relaxed the best again from a shifted start with no symmetry, while the other places may be saddles. The buried layer began as the first, with its atom and the substrate's top one swapped. The face's smallest cell allows nothing with a longer period, such as a slightly denser or looser layer, a dislocation, a ripple, or an alloy or antiferromagnetic order within a layer, any of which could lie lower. The clean face is unreconstructed too, which favours wetting where the real one reconstructs.", "definitions": "A layer's energy is the best stack's with it less the best without it, for each atom, over the unstrained bulk metal. If the first is negative, a whole layer is lower than large islands on this bare surface, so the metal wets it in equilibrium. If it's positive, this pseudomorphic layer alone doesn't wet.", "known_errors": "This method missed our own mark against measurements. In r²SCAN+rVV10 the first layer's sign gave the observed growth in 29 of 35 pairs, and wrongly said 'wets' in 1 and 'does not wet' in 5, while guessing that metals alone are wetted gets 29. Most of the latter misses are cobalt's. Real growth needn't be in equilibrium, and no nitride or carbide was among those pairs. On twelve of their own faces, metals' layers, which should be zero, were within 0.04 eV of it (about 1% of their cohesive energies). The smallest cell can hold a layer that isn't stable. Growing a stack layer by layer can miss a lower one. ", "layers'_energies_over_the_bulk_metal_eV": {"layer 1": {"r²SCAN+rVV10": -0.25, "PBEsol": -0.2, "rev-vdW-DF2": -0.28, "RPBE": -0.36}, "layer 2": {"r²SCAN+rVV10": 0.8, "PBEsol": 0.75, "rev-vdW-DF2": 0.72, "RPBE": 0.72}, "layer 3": {"r²SCAN+rVV10": 0.4, "PBEsol": 0.35, "rev-vdW-DF2": 0.33, "RPBE": 0.32}}, "agreement_on_the_sign": {"layer 1": "all 4 methods agree", "layer 2": "all 4 methods agree", "layer 3": "all 4 methods agree"}, "first_layer's_change_of_the_surface_energy_J_per_m2": {"r²SCAN+rVV10": -0.52, "PBEsol": -0.42, "rev-vdW-DF2": -0.59, "RPBE": -0.74}, "first_layer's_binding_against_free_atoms_eV": {"r²SCAN+rVV10": 7.83, "PBEsol": 8.58, "rev-vdW-DF2": 7.99, "RPBE": 6.89}, "first_layer_buried_under_the_substrate's_top_layer_over_lying_on_it_eV": {"r²SCAN+rVV10": -0.14, "PBEsol": -0.09, "rev-vdW-DF2": -0.05, "RPBE": 0.02}, "free_atom's_unpaired_electrons": {"r²SCAN+rVV10": 3.0, "PBEsol": 3.0, "rev-vdW-DF2": 3.0, "RPBE": 3.0}, "bulk_metal_cohesive_energy_eV": {"r²SCAN+rVV10": 7.58, "PBEsol": 8.38, "rev-vdW-DF2": 7.71, "RPBE": 6.53}, "in_r²SCAN+rVV10": {"surface_cell_ang": [[2.852, 0.0], [1.902, 2.689]], "bulk_metal": "fcc, with a = 3.834 Å", "principal_strains_of_the_layers_percent": {"against its own fcc (111)": [21.5, -0.8], "against bcc (110) at the same volume per atom": [8.2, 8.2]}, "clean_slab": {"work_function_eV": 4.68}, "with 1 layer": {"neighbours_beneath_from_the_first_layer_up": ["2 Nb at 2.60 Å and 1 Nb at 2.82 Å"], "bader_charges_from_the_first_layer_up_e": [-0.62], "Hirshfeld_moments_from_the_first_layer_up_muB": [0.28], "top_layer's_d_band_centre_within_-10_to_8_eV_of_the_Fermi_level_eV": -1.77, "work_function_eV": 4.74, "atoms_ang": ["Nb 0.000 0.000 2.000", "Nb 0.951 1.345 4.329", "Nb 0.000 -0.001 6.650", "Nb 0.951 1.342 8.976", "Nb 0.000 -0.004 11.303", "Nb 0.957 1.334 13.640", "Nb 0.019 -0.022 15.952", "Nb 0.968 1.324 18.297", "Ir 2.187 2.479 20.284"]}, "with 2 layers": {"neighbours_beneath_from_the_first_layer_up": ["2 Nb at 2.65 Å and 1 Nb at 3.01 Å", "1 Ir at 2.58 Å and 2 Ir at 2.66 Å"], "bader_charges_from_the_first_layer_up_e": [-0.46, -0.1], "Hirshfeld_moments_from_the_first_layer_up_muB": [0.18, 0.65], "top_layer's_d_band_centre_within_-10_to_8_eV_of_the_Fermi_level_eV": -1.91, "work_function_eV": 5.49, "atoms_ang": ["Nb 0.000 0.000 2.000", "Nb 0.951 1.345 4.329", "Nb 0.002 -0.001 6.652", "Nb 0.958 1.340 8.978", "Nb 0.009 -0.007 11.305", "Nb 0.957 1.338 13.636", "Nb -0.012 0.005 15.955", "Nb 0.912 1.369 18.285", "Ir 1.745 2.796 20.353", "Ir 3.246 3.753 22.331"]}, "with 3 layers": {"neighbours_beneath_from_the_first_layer_up": ["2 Nb at 2.65 Å and 1 Nb at 3.03 Å", "1 Ir at 2.60 Å and 2 Ir at 2.70 Å", "1 Ir at 2.58 Å and 2 Ir at 2.59 Å, and straight above Ir at a depth of 3.93 Å"], "top_layer's_other_places_over_this_one_eV": {"3 Ir at 2.62 Å": 0.11}, "bader_charges_from_the_first_layer_up_e": [-0.55, 0.07, -0.07], "Hirshfeld_moments_from_the_first_layer_up_muB": [0.0, 0.0, 0.0], "top_layer's_d_band_centre_within_-10_to_8_eV_of_the_Fermi_level_eV": -1.92, "work_function_eV": 5.61, "atoms_ang": ["Nb 0.000 0.000 2.000", "Nb 0.951 1.345 4.329", "Nb 0.003 -0.001 6.652", "Nb 0.958 1.342 8.976", "Nb 0.014 -0.005 11.303", "Nb 0.963 1.342 13.634", "Nb 0.000 0.006 15.953", "Nb 0.902 1.385 18.272", "Ir 1.759 2.797 20.345", "Ir 3.272 3.742 22.368", "Ir 6.595 5.427 24.276"]}, "with the buried layer": {"top_atoms_ang": ["Nb 0.957 1.348 13.622", "Nb 0.007 0.004 15.937", "Ir 0.958 1.349 18.052", "Nb 1.910 2.693 20.092"]}}, "run_times": ["r²SCAN+rVV10 relaxation of a bulk metal in the DFT code, 2 runs (1 atoms): 10 to 12 s each on 8 vCPUs (AMD EPYC).", "r²SCAN+rVV10 relaxation of a clean slab (8 atoms): 112 s on 16 vCPUs (AMD EPYC).", "r²SCAN+rVV10 relaxation of whole layers, with the search for lower states, in the DFT code, 10 runs (9 to 11 atoms): 279 to 1,000 s each on 8 vCPUs (AMD EPYC).", "r²SCAN+rVV10 relaxation of whole layers from a shifted start, with no symmetry, in the DFT code, 4 runs (9 to 11 atoms): 65 to 187 s each on 8 vCPUs (AMD EPYC).", "PBEsol relaxation of a bulk metal in the DFT code, 2 runs (1 atoms): 8 s each on 8 vCPUs (AMD EPYC).", "PBEsol relaxation of a clean slab (8 atoms): 14 s on 16 vCPUs (AMD EPYC).", "PBEsol relaxation of whole layers, with the search for lower states, in the DFT code, 4 runs (9 to 11 atoms): 103 to 178 s each on 8 vCPUs (AMD EPYC).", "PBEsol relaxation of whole layers from a shifted start, with no symmetry, in the DFT code, 4 runs (9 to 11 atoms): 47 to 110 s each on 8 vCPUs (AMD EPYC).", "rev-vdW-DF2 relaxation of a bulk metal in the DFT code, 2 runs (1 atoms): 7 to 9 s each on 8 vCPUs (AMD EPYC).", "rev-vdW-DF2 relaxation of a clean slab (8 atoms): 19 s on 16 vCPUs (AMD EPYC).", "rev-vdW-DF2 relaxation of whole layers, with the search for lower states, in the DFT code, 4 runs (9 to 11 atoms): 88 to 192 s each on 8 vCPUs (AMD EPYC).", "rev-vdW-DF2 relaxation of whole layers from a shifted start, with no symmetry, in the DFT code, 4 runs (9 to 11 atoms): 39 to 102 s each on 8 vCPUs (AMD EPYC).", "RPBE relaxation of a bulk metal in the DFT code, 2 runs (1 atoms): 8 to 9 s each on 8 vCPUs (AMD EPYC).", "RPBE relaxation of a clean slab (8 atoms): 16 s on 16 vCPUs (AMD EPYC).", "RPBE relaxation of whole layers, with the search for lower states, in the DFT code, 4 runs (9 to 11 atoms): 98 to 209 s each on 8 vCPUs (AMD EPYC).", "RPBE relaxation of whole layers from a shifted start, with no symmetry, in the DFT code, 4 runs (9 to 11 atoms): 49 to 125 s each on 8 vCPUs (AMD EPYC).", "r²SCAN+rVV10 single point of a clean slab, with the search for lower states, in the DFT code (8 atoms): 173 s on 16 vCPUs (AMD EPYC).", "r²SCAN+rVV10 states of a free atom in the DFT code (1 atoms): 242 s on 8 vCPUs (AMD EPYC).", "PBEsol single point of a clean slab, with the search for lower states, in the DFT code (8 atoms): 44 s on 16 vCPUs (AMD EPYC).", "PBEsol states of a free atom in the DFT code (1 atoms): 30 s on 8 vCPUs (AMD EPYC).", "rev-vdW-DF2 single point of a clean slab, with the search for lower states, in the DFT code (8 atoms): 45 s on 16 vCPUs (AMD EPYC).", "rev-vdW-DF2 states of a free atom in the DFT code (1 atoms): 164 s on 8 vCPUs (AMD EPYC).", "RPBE single point of a clean slab, with the search for lower states, in the DFT code (8 atoms): 42 s on 16 vCPUs (AMD EPYC).", "RPBE states of a free atom in the DFT code (1 atoms): 49 s on 8 vCPUs (AMD EPYC)."]}